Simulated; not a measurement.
{"material": "Pm-3m ThRh₃(110) on C2/m HgCdO₂(11-1)", "family": "metals on semiconductors and insulators", "design": {"substrate": "HgCdO2", "film": "ThRh3", "fit": 1}, "method": "One abrupt interface between two stoichiometric slabs in vacuum, at 0 K, with the film strained to the substrate. Indices are on the axes of each space group's standard setting. Each crystal was relaxed beforehand in r²SCAN+rVV10 in VASP. The learned potential PET-MAD ranked its faces and endings, and with D3 chose the arrangement, and but for magnetic metals and some other magnets set the film's thinning and inner displacements and each slab's far face, which DFT holds as they are. r²SCAN+rVV10 in our DFT code (PAW, 480 eV, dipole correction) relaxed up to 6 Å on each side of the interface, and the same atoms of each slab alone, for up to three pairs of endings. The values are those of the pair with the highest work of separation less the cost of its two cuts, which is the potential's less what the bare slabs gain in DFT. Band edges are those of the unstrained bulk crystals in HSE06, plus any spin–orbit shift from r²SCAN in VASP, lined up by the atoms' potentials in each slab's middle, and followed to the interface along any field there.", "check_against_measurements": {"summary": "The barriers were compared with published measurements on 249 pairs, whatever face was measured and with a pair's two barriers related by its measured gap, and were 0.45 eV off for electrons and 0.53 for holes (root mean square), with the largest misses on wide gaps. Their differences between two substrates under one metal beat predicting none, though for electrons only narrowly without the gaps of over 5 eV, but those between two metals on one substrate didn't: they were 0.44 eV off against 0.38, though 70% of those measured at 0.2 eV or more had the right sign. The works were compared with those of 62 pairs, mostly from liquid drops on ceramics or glass and then raised by 28% (the median by which the solid metals' calculated surface energies exceed their liquids' measured surface tensions), and were 0.76 J/m² too high on average, most of all on nitrides, SiC and diamond, and their differences were worse than predicting none (1.04 against 0.54 J/m²). The dipole is unchecked. Where two metals' barriers were calculated to differ by 0.65 eV or more, the measured difference was typically a third of that, so a ranking of metals is the calculation's, and may not hold in real contacts. The 25 electron barriers that were calculated at 0.6 eV or less, with 1.5 eV or more for holes, were 0.5 eV too low on average. About a fifth of the library was added after this comparison: most of its magnets, ordered alloys and semimetals, every crystal of over 24 atoms, and those with Pr, Nd or a noble gas. Eleven electron barriers with those metals, seven of them Cr's, were then 0.77 eV off, or 0.43 without Cr on BN, which was 2.2 eV too low. Three more were stopped unfinished.", "properties": {"electron barrier": {"bar": "missed, with an error in a change of substrate of 0.63 eV, against a bar of 0.40 and 1.31 for predicting no change", "least_change_taken_as_resolved": "0.65 eV"}, "hole barrier": {"bar": "missed, with an error in a change of substrate of 0.80 eV, against a bar of 0.40 and 1.71 for predicting no change", "least_change_taken_as_resolved": "0.8 eV"}}, "failed": {"a barrier's change between two metals on one substrate": "an error of 0.44 eV, against a bar of 0.40 and 0.38 for predicting no change", "work of separation": "an error in a change of 1.04 J/m², against a bar of 0.45 and 0.54 for predicting no change"}}, "known_limit": "Against measurements of liquid metals on crystals with a gap, this method's works of separation did worse than predicting no change. They are those of ideal, clean faces, and can be many times the measured ones, above all on diamond, SiC and nitrides. Our DFT code often warns that a k-mesh, which is shifted off Γ, lacks the crystal's symmetry. For 107 bulk crystals with that warning, the HSE06 gaps were within 0.1 eV of VASP's. Its effect on the slabs is untested.", "warnings": ["Nothing tests how far the two crystals would react in time, or whether this interface could be grown. Other faces, endings or oxygen contents can give very different values."], "caution": "Some of these results are doubtful; see the notes after them.", "substrate": {"formula": "HgCdO2", "space_group": "C2/m", "lattice_lengths_A": [6.019, 3.463, 6.466], "face": "(11-1)", "cells_in_the_ending": 1, "outer_planes_before_relaxing": "O, HgCd at 0.6 Å, O at 1.1 Å, O at 2.8 Å", "on_the_relaxed_bare_face": "each element's outermost atom lies at a depth of 0.0 Å for O, 0.4 Å for Hg and 0.5 Å for Cd", "hse06_gap_eV": 1.85, "r2scan_rvv10_gap_without_spin_orbit_coupling_eV": 0.79, "spin_orbit_coupling_included": true, "bare_ionisation_energy_eV": 6.23, "bare_electron_affinity_eV": 4.38}, "film": {"formula": "ThRh3", "space_group": "Pm-3m", "lattice_lengths_A": [4.095, 4.095, 4.095], "face": "(110)", "cells_in_the_ending": 1, "outer_planes_before_relaxing": "ThRh, Rh₂ at 1.4 Å, ThRh at 2.9 Å", "on_the_relaxed_bare_face": "each element's outermost atom lies at a depth of 0.0 Å for Th and 0.1 Å for Rh", "note": "The lattice lengths are the unstrained crystal's, and the bare levels the strained film's.", "bare_work_function_eV": 3.22}, "fit": "4 cells of ThRh₃(110) on 4 of HgCdO₂(11-1), with [1-11] along [1-10], in 92.1 Å² and 192 atoms; the film is strained by +0.4% and −3.3% in the plane and +1.4% along its normal", "values": {"electron_barrier_eV": -0.19, "hole_barrier_eV": 2.04, "work_of_separation_J_per_m2": 2.82, "shortest_distance_across_A": 2.11, "interface_dipole_eV": -0.97}, "standard_errors": {"electron_barrier_eV": 0.2, "hole_barrier_eV": 0.2, "interface_dipole_eV": 0.2}, "definitions": {"electron_barrier_eV": "The substrate's conduction edge less the Fermi level.", "hole_barrier_eV": "The Fermi level less the substrate's valence edge.", "work_of_separation_J_per_m2": "The energy to part the interface into two relaxed slabs, with the film still strained.", "shortest_distance_across_A": "The shortest distance between an atom of the substrate and one of the film.", "interface_dipole_eV": "How far joining raises the film's levels against the substrate's, from where a common vacuum level puts them.", "standard_errors": "Rough allowances for tied endings, a field in a slab, charge in r²SCAN's bands or a semimetal's gap on the k-mesh. They aren't statistical, and leave out the method's own error."}, "search": ["the learned potential PET-MAD, with D3's dispersion, relaxed 32 placings of 3 pairs of endings, and has a work of separation of 2.94 J/m² for this one", "HgCdO₂ ends, before relaxing and in one cell of its face, in O, HgCd at 0.6 Å, O at 1.1 Å, O at 2.8 Å", "ThRh₃ ends, before relaxing and in one cell of its face, in ThRh, Rh₂ at 1.4 Å, ThRh at 2.9 Å"], "other_endings": ["in the same DFT with ThRh₃ ending in Rh, ThRh at 1.4 Å, Rh₂ at 2.9 Å (the cut goes through a plane of Rh₂, and leaves it partly filled, with Rh), which ranks 0.33 J/m² behind: electron barrier −0.17 eV, hole barrier 2.02 eV, dipole −0.24 eV and work of separation 2.51 J/m², with a bare work function of 3.98 eV for ThRh₃ and Rh–O nearest across (its joined cell's furthest atom, of O, moved 3.16 Å; less sure, for charge in r²SCAN's own bands, a negative barrier, a rearranged joined cell, a rearranged bare slab and the start of a reaction or of mixing)", "in the same DFT with ThRh₃ ending in Rh₂, ThRh at 1.4 Å, Rh₂ at 2.9 Å, which ranks 0.93 J/m² behind: electron barrier −0.01 eV, hole barrier 1.86 eV, dipole −0.08 eV and work of separation 1.88 J/m², with a bare work function of 4.29 eV for ThRh₃ and Rh–O nearest across (its joined cell's furthest atom, of O, moved 1.01 Å; less sure, for charge in r²SCAN's own bands, a negative barrier and the start of a reaction or of mixing)"], "bonding": "shortest distance across 2.11 Å (Th–O, the film's atom first); contacts within 1.17 times their covalent radii and 0.7 Å of both atoms' shortest: Th–O 8.7 per nm² at 2.11–2.31 Å, Rh–O 3.3 per nm² at 2.25–2.41 Å, Rh–Hg 10.9 per nm² at 2.66–2.90 Å, Rh–Cd 3.3 per nm² at 2.73–3.14 Å", "structure": {"cell_A": [[-6.944, 0.0, 0.0], [-2.782, -13.27, 0.0], [0.0, 0.0, 46.08]], "symbols": "O Hg Cd O O Hg Cd O O Hg Cd O O Hg Cd O O Hg Cd O O Hg Cd O O Hg Cd O O Hg Cd O O Hg Cd O O Hg Cd O O Hg Cd O O Hg Cd O O Hg Cd O O Hg Cd O O Hg Cd O O Hg Cd O O Hg Cd O O Hg Cd O O Hg Cd O O Hg Cd O O Hg Cd O O Hg Cd O O Hg Cd O O Hg Cd O O Hg Cd O O Hg Cd O O Hg Cd O O Hg Cd O O Hg Cd O O Hg Cd O O Hg Cd O O Hg Cd O Rh Rh Th Rh Rh Rh Th Rh Rh Rh Th Rh Rh Rh Th Rh Rh Rh Th Rh Rh Rh Th Rh Rh Rh Th Rh Rh Rh Th Rh Rh Rh Th Rh Rh Rh Th Rh Rh Rh Th Rh Rh Rh Th Rh Rh Rh Th Rh Rh Rh Th Rh Rh Rh Th Rh Rh Rh Th Rh", "substrate_atoms": 128, "positions_from_the_learned_potential_A": [[-4.76, -1.39, 6.65], [-4.56, -6.09, 7.02], [-6.48, -2.68, 7.15], [-4.72, -4.16, 7.46], [-6.47, -2.49, 9.42], [-6.65, -0.59, 9.89], [-4.74, -3.92, 9.82], [-6.48, -5.33, 10.36], [-4.74, -3.57, 12.1], [-4.91, -1.67, 12.66], [-6.47, -4.98, 12.66], [-4.73, -6.4, 13.22], [-6.46, -4.56, 14.93], [-6.63, -2.66, 15.49], [-4.73, -5.98, 15.49], [-6.8, -0.76, 16.06], [-4.72, -5.56, 17.76], [-4.89, -3.65, 18.32], [-6.8, -0.34, 18.32], [-5.06, -1.75, 18.89], [-6.45, -6.55, 20.59], [-6.62, -4.65, 21.16], [-5.05, -1.33, 21.16], [-6.79, -2.75, 21.72], [-5.04, -0.92, 23.53], [-4.87, -5.75, 23.87], [-6.68, -2.42, 23.9], [-5.01, -3.85, 24.49], [-0.27, -1.09, 27.64], [-6.93, -7.77, 28.9], [-4.52, -4.13, 26.68], [-2.58, -4.42, 27.86], [-1.28, -1.39, 6.65], [-8.03, -6.09, 7.02], [-3.01, -2.68, 7.15], [-1.25, -4.16, 7.46], [-3.0, -2.49, 9.42], [-3.17, -0.59, 9.89], [-1.27, -3.92, 9.82], [-3.0, -5.33, 10.36], [-1.26, -3.57, 12.1], [-1.43, -1.67, 12.66], [-3.0, -4.98, 12.66], [-8.2, -6.4, 13.22], [-2.99, -4.56, 14.93], [-3.16, -2.66, 15.49], [-1.25, -5.98, 15.49], [-3.33, -0.76, 16.06], [-1.25, -5.56, 17.76], [-1.42, -3.65, 18.32], [-3.33, -0.34, 18.32], [-1.59, -1.75, 18.89], [-2.97, -6.55, 20.59], [-3.14, -4.65, 21.16], [-1.58, -1.33, 21.16], [-3.32, -2.75, 21.72], [-1.5, -1.03, 23.54], [-1.33, -5.66, 24.17], [-3.28, -2.41, 23.92], [-1.4, -3.73, 24.71], [-3.5, -2.21, 26.17], [-5.49, -6.74, 26.62], [-1.39, -2.84, 26.73], [-6.58, -3.8, 28.08], [-4.41, -8.02, 6.65], [-4.22, -12.73, 7.02], [-6.13, -9.32, 7.15], [-4.38, -10.8, 7.46], [-6.13, -9.13, 9.42], [-6.3, -7.23, 9.89], [-4.39, -10.56, 9.82], [-6.13, -11.96, 10.36], [-4.39, -10.2, 12.1], [-4.56, -8.3, 12.66], [-6.13, -11.62, 12.66], [-4.39, -13.03, 13.22], [-6.12, -11.2, 14.93], [-6.29, -9.3, 15.49], [-4.38, -12.61, 15.49], [-6.46, -7.39, 16.06], [-4.37, -12.19, 17.76], [-4.54, -10.29, 18.32], [-6.45, -6.97, 18.32], [-4.72, -8.39, 18.89], [-6.1, -13.19, 20.59], [-6.27, -11.28, 21.16], [-4.71, -7.97, 21.16], [-6.44, -9.38, 21.72], [-4.72, -7.66, 23.44], [-4.47, -12.4, 23.98], [-6.54, -9.02, 23.95], [-4.69, -10.48, 24.42], [-6.46, -8.67, 26.16], [-3.6, -0.31, 26.74], [-4.83, -10.09, 26.56], [-5.17, -9.69, 28.96], [-7.88, -8.02, 6.65], [-7.69, -12.73, 7.02], [-2.66, -9.32, 7.15], [-7.85, -10.8, 7.46], [-2.65, -9.13, 9.42], [-2.83, -7.23, 9.89], [-7.86, -10.56, 9.82], [-2.66, -11.96, 10.36], [-7.86, -10.2, 12.1], [-8.03, -8.3, 12.66], [-2.65, -11.62, 12.66], [-7.86, -13.03, 13.22], [-2.65, -11.2, 14.93], [-2.82, -9.3, 15.49], [-7.85, -12.61, 15.49], [-2.99, -7.39, 16.06], [-7.85, -12.19, 17.76], [-8.02, -10.29, 18.32], [-2.98, -6.97, 18.32], [-8.19, -8.39, 18.89], [-9.57, -13.19, 20.59], [-2.8, -11.28, 21.16], [-8.18, -7.97, 21.16], [-2.97, -9.38, 21.72], [-8.25, -7.53, 23.53], [-8.11, -12.32, 24.11], [-2.99, -9.01, 23.92], [-8.35, -10.42, 24.69], [-3.17, -8.65, 27.01], [-2.94, -12.02, 28.72], [-8.19, -9.87, 26.86], [-6.48, -11.6, 27.17], [-3.5, -5.94, 39.43], [-5.91, -4.17, 39.42], [-3.49, -3.4, 38.51], [-1.23, -5.05, 38.17], [-5.8, -4.25, 36.76], [-3.61, -5.85, 36.76], [-1.23, -5.05, 35.36], [-3.49, -3.4, 35.36], [-3.59, -5.89, 33.91], [-5.83, -4.24, 33.95], [-3.47, -3.41, 32.49], [-1.19, -5.06, 32.44], [-5.82, -4.13, 31.15], [-3.54, -5.87, 30.99], [-1.16, -4.91, 29.41], [-3.52, -3.25, 29.57], [-5.93, -9.26, 39.43], [-8.34, -7.49, 39.42], [-5.92, -6.72, 38.51], [-3.67, -8.37, 38.17], [-8.23, -7.56, 36.76], [-6.04, -9.17, 36.76], [-3.66, -8.37, 35.36], [-5.92, -6.71, 35.36], [-6.01, -9.17, 33.89], [-8.25, -7.52, 33.93], [-5.9, -6.72, 32.32], [-3.68, -8.34, 32.41], [-8.37, -7.51, 31.13], [-5.95, -9.27, 31.13], [-3.52, -8.21, 29.11], [-5.19, -5.49, 29.01], [-8.36, -12.58, 39.43], [-3.83, -10.81, 39.42], [-8.35, -10.03, 38.51], [-6.1, -11.69, 38.17], [-3.72, -10.88, 36.76], [-8.47, -12.49, 36.76], [-6.09, -11.69, 35.36], [-8.35, -10.03, 35.36], [-8.46, -12.54, 33.93], [-3.76, -10.87, 33.94], [-8.34, -10.04, 32.53], [-6.08, -11.75, 32.45], [-3.75, -10.81, 31.16], [-8.4, -12.57, 31.02], [-6.15, -11.7, 29.44], [-8.39, -9.99, 29.72], [-1.07, -2.62, 39.43], [-3.48, -0.85, 39.42], [-1.06, -0.08, 38.51], [-5.75, -1.74, 38.17], [-3.37, -0.93, 36.76], [-1.18, -2.54, 36.76], [-5.74, -1.74, 35.36], [-1.06, -0.08, 35.36], [-1.14, -2.55, 33.93], [-3.39, -0.91, 33.92], [-1.06, -0.08, 32.33], [-5.79, -1.73, 32.44], [-3.54, -0.95, 31.06], [-1.13, -2.56, 31.04], [-5.85, -1.9, 29.17], [-1.93, -0.96, 29.06]], "relaxed_positions_A": [[-4.76, -1.39, 6.65], [-4.56, -6.09, 7.02], [-6.48, -2.68, 7.15], [-4.72, -4.16, 7.46], [-6.47, -2.49, 9.42], [-6.65, -0.59, 9.89], [-4.74, -3.92, 9.82], [-6.48, -5.33, 10.36], [-4.74, -3.57, 12.1], [-4.91, -1.67, 12.66], [-6.47, -4.98, 12.66], [-4.73, -6.4, 13.22], [-6.46, -4.56, 14.93], [-6.63, -2.66, 15.49], [-4.73, -5.98, 15.49], [-6.8, -0.76, 16.06], [-4.72, -5.56, 17.76], [-4.89, -3.65, 18.32], [-6.8, -0.34, 18.32], [-5.06, -1.75, 18.89], [-6.45, -6.55, 20.59], [-6.62, -4.65, 21.16], [-5.05, -1.33, 21.16], [-6.79, -2.75, 21.72], [-4.97, -0.9, 23.51], [-4.85, -5.72, 23.93], [-6.58, -2.39, 23.89], [-4.93, -3.83, 24.6], [-0.27, -1.12, 27.53], [-6.96, -7.71, 28.96], [-4.2, -4.18, 26.82], [-2.11, -4.98, 27.27], [-1.28, -1.39, 6.65], [-8.03, -6.09, 7.02], [-3.01, -2.68, 7.15], [-1.25, -4.16, 7.46], [-3.0, -2.49, 9.42], [-3.17, -0.59, 9.89], [-1.27, -3.92, 9.82], [-3.0, -5.33, 10.36], [-1.26, -3.57, 12.1], [-1.43, -1.67, 12.66], [-3.0, -4.98, 12.66], [-8.2, -6.4, 13.22], [-2.99, -4.56, 14.93], [-3.16, -2.66, 15.49], [-1.25, -5.98, 15.49], [-3.33, -0.76, 16.06], [-1.25, -5.56, 17.76], [-1.42, -3.65, 18.32], [-3.33, -0.34, 18.32], [-1.59, -1.75, 18.89], [-2.97, -6.55, 20.59], [-3.14, -4.65, 21.16], [-1.58, -1.33, 21.16], [-3.32, -2.75, 21.72], [-1.44, -1.02, 23.51], [-1.32, -5.68, 24.14], [-3.22, -2.42, 23.93], [-1.33, -3.72, 24.52], [-3.28, -2.24, 26.17], [-5.62, -6.66, 26.66], [-1.18, -2.95, 26.58], [-6.6, -3.74, 28.15], [-4.41, -8.02, 6.65], [-4.22, -12.73, 7.02], [-6.13, -9.32, 7.15], [-4.38, -10.8, 7.46], [-6.13, -9.13, 9.42], [-6.3, -7.23, 9.89], [-4.39, -10.56, 9.82], [-6.13, -11.96, 10.36], [-4.39, -10.2, 12.1], [-4.56, -8.3, 12.66], [-6.13, -11.62, 12.66], [-4.39, -13.03, 13.22], [-6.12, -11.2, 14.93], [-6.29, -9.3, 15.49], [-4.38, -12.61, 15.49], [-6.46, -7.39, 16.06], [-4.37, -12.19, 17.76], [-4.54, -10.29, 18.32], [-6.45, -6.97, 18.32], [-4.72, -8.39, 18.89], [-6.1, -13.19, 20.59], [-6.27, -11.28, 21.16], [-4.71, -7.97, 21.16], [-6.44, -9.38, 21.72], [-4.74, -7.63, 23.42], [-4.46, -12.39, 23.98], [-6.55, -9.0, 23.94], [-4.72, -10.47, 24.41], [-6.49, -8.62, 26.12], [-3.5, -0.34, 26.76], [-4.88, -10.08, 26.56], [-5.26, -9.6, 28.9], [-7.88, -8.02, 6.65], [-7.69, -12.73, 7.02], [-2.66, -9.32, 7.15], [-7.85, -10.8, 7.46], [-2.65, -9.13, 9.42], [-2.83, -7.23, 9.89], [-7.86, -10.56, 9.82], [-2.66, -11.96, 10.36], [-7.86, -10.2, 12.1], [-8.03, -8.3, 12.66], [-2.65, -11.62, 12.66], [-7.86, -13.03, 13.22], [-2.65, -11.2, 14.93], [-2.82, -9.3, 15.49], [-7.85, -12.61, 15.49], [-2.99, -7.39, 16.06], [-7.85, -12.19, 17.76], [-8.02, -10.29, 18.32], [-2.98, -6.97, 18.32], [-8.19, -8.39, 18.89], [-9.57, -13.19, 20.59], [-2.8, -11.28, 21.16], [-8.18, -7.97, 21.16], [-2.97, -9.38, 21.72], [-8.28, -7.56, 23.49], [-8.07, -12.3, 24.13], [-3.02, -8.98, 23.96], [-8.36, -10.41, 24.7], [-3.2, -8.63, 26.95], [-2.97, -11.97, 28.75], [-8.2, -9.83, 26.87], [-6.51, -11.61, 27.17], [-3.56, -5.88, 39.46], [-5.98, -4.11, 39.45], [-3.55, -3.33, 38.54], [-1.3, -4.99, 38.2], [-5.86, -4.18, 36.79], [-3.68, -5.79, 36.79], [-1.29, -4.99, 35.39], [-3.55, -3.33, 35.39], [-3.66, -5.84, 33.93], [-5.91, -4.19, 33.94], [-3.55, -3.34, 32.57], [-1.27, -5.0, 32.42], [-5.9, -4.07, 31.16], [-3.61, -5.79, 31.01], [-1.36, -4.86, 29.23], [-3.58, -3.2, 29.74], [-6.0, -9.19, 39.46], [-8.41, -7.42, 39.45], [-5.98, -6.65, 38.54], [-3.73, -8.31, 38.2], [-8.3, -7.5, 36.79], [-6.11, -9.11, 36.79], [-3.73, -8.31, 35.39], [-5.99, -6.65, 35.39], [-6.07, -9.11, 33.92], [-8.31, -7.46, 33.94], [-5.99, -6.66, 32.32], [-3.74, -8.26, 32.45], [-8.48, -7.47, 31.13], [-6.0, -9.24, 31.17], [-3.6, -8.13, 29.02], [-5.25, -5.37, 29.04], [-8.43, -12.51, 39.46], [-3.89, -10.74, 39.45], [-8.42, -9.97, 38.54], [-6.16, -11.62, 38.2], [-3.78, -10.82, 36.79], [-8.54, -12.42, 36.79], [-6.16, -11.62, 35.39], [-8.42, -9.97, 35.39], [-8.52, -12.47, 33.94], [-3.82, -10.82, 33.94], [-8.41, -9.97, 32.54], [-6.14, -11.67, 32.49], [-3.77, -10.71, 31.14], [-8.42, -12.48, 31.05], [-6.16, -11.63, 29.45], [-8.43, -9.93, 29.73], [-1.13, -2.56, 39.46], [-3.54, -0.79, 39.45], [-1.12, -0.02, 38.54], [-5.81, -1.67, 38.2], [-3.43, -0.86, 36.79], [-1.24, -2.47, 36.79], [-5.81, -1.67, 35.39], [-1.12, -0.01, 35.39], [-1.19, -2.48, 33.93], [-3.44, -0.83, 33.95], [-1.11, -0.0, 32.33], [-5.84, -1.65, 32.42], [-3.54, -0.86, 31.08], [-1.23, -2.54, 31.07], [-5.97, -1.82, 29.18], [-1.91, -0.97, 29.06]], "largest_force_eV_per_A": 0.027}, "notes_on_the_results": {"warnings": ["The Fermi level has reached r²SCAN's own conduction band, whose carriers hold it back, so the barriers are less sure. The edges are read just behind the relaxed atoms.", "A negative barrier's size isn't reliable, since the edges were corrected after the charge had settled, and the k-mesh misses the band's extremum. It means that there is little or no barrier, and that the other is about the gap.", "The joined cell has rearranged, moving an atom of O in HgCdO₂ by 3.3 Å and an atom of Rh in ThRh₃ by 1.6 Å, and another search could end elsewhere.", "The crystals have begun to react or mix, and the values include that. These atoms have lost at least half of their shortest bonds to their own crystal, and are bonded to the other: 4 O of HgCdO₂ (from Hg to Th) and 3 Hg of HgCdO₂ (from O to Rh)."]}, "run_times": ["structure search with the learned potential PET-MAD and D3 (192 atoms): 551 s on 16 vCPUs (AMD EPYC).", "r²SCAN+rVV10 potentials and edges of a bulk crystal in our DFT code (4 atoms): 4 s on 16 vCPUs (AMD EPYC).", "HSE06 band edges of a bulk crystal in our DFT code (4 atoms): 6 s on 16 vCPUs (AMD EPYC).", "r²SCAN+rVV10 relaxation of a slab in our DFT code, 7 runs (64 to 192 atoms): 124 to 3,860 s each on 16 vCPUs (AMD EPYC, Intel Xeon).", "r²SCAN+rVV10 single point of a slab in our DFT code, 3 runs (192 atoms): 453 to 947 s each on 60 vCPUs (Intel Xeon).", "r²SCAN+rVV10 single point of a slab in our DFT code, 4 runs (64 to 128 atoms): 197 to 495 s each on 16 vCPUs (Intel Xeon)."]}